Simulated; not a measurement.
{"material": "Fd-3m YRh₂(110) on P2₁3 FeSi(110)", "family": "metals on semiconductors and insulators", "design": {"substrate": "FeSi", "film": "YRh2", "fit": 1}, "method": "One abrupt interface between two stoichiometric slabs in vacuum, at 0 K, with the film strained to the substrate. Indices are on the axes of each space group's standard setting. Each crystal was relaxed beforehand in r²SCAN+rVV10 in VASP. The learned potential PET-MAD ranked its faces and endings, and with D3 chose the arrangement, and but for magnetic metals and some other magnets set the film's thinning and inner displacements and each slab's far face, which DFT holds as they are. r²SCAN+rVV10 in our DFT code (PAW, 480 eV, dipole correction) relaxed up to 6 Å on each side of the interface, and the same atoms of each slab alone, for up to three pairs of endings. The values are those of the pair with the highest work of separation less the cost of its two cuts, which is the potential's less what the bare slabs gain in DFT. Band edges are those of the unstrained bulk crystals in HSE06, plus any spin–orbit shift from r²SCAN in VASP, lined up by the atoms' potentials in each slab's middle, and followed to the interface along any field there.", "check_against_measurements": {"summary": "The barriers were compared with published measurements on 249 pairs, whatever face was measured and with a pair's two barriers related by its measured gap, and were 0.45 eV off for electrons and 0.53 for holes (root mean square), with the largest misses on wide gaps. Their differences between two substrates under one metal beat predicting none, though for electrons only narrowly without the gaps of over 5 eV, but those between two metals on one substrate didn't: they were 0.44 eV off against 0.38, though 70% of those measured at 0.2 eV or more had the right sign. The works were compared with those of 62 pairs, mostly from liquid drops on ceramics or glass and then raised by 28% (the median by which the solid metals' calculated surface energies exceed their liquids' measured surface tensions), and were 0.76 J/m² too high on average, most of all on nitrides, SiC and diamond, and their differences were worse than predicting none (1.04 against 0.54 J/m²). The dipole is unchecked. Where two metals' barriers were calculated to differ by 0.65 eV or more, the measured difference was typically a third of that, so a ranking of metals is the calculation's, and may not hold in real contacts. The 25 electron barriers that were calculated at 0.6 eV or less, with 1.5 eV or more for holes, were 0.5 eV too low on average. About a fifth of the library was added after this comparison: most of its magnets, ordered alloys and semimetals, every crystal of over 24 atoms, and those with Pr, Nd or a noble gas. Eleven electron barriers with those metals, seven of them Cr's, were then 0.77 eV off, or 0.43 without Cr on BN, which was 2.2 eV too low. Three more were stopped unfinished.", "properties": {"electron barrier": {"bar": "missed, with an error in a change of substrate of 0.63 eV, against a bar of 0.40 and 1.31 for predicting no change", "least_change_taken_as_resolved": "0.65 eV"}, "hole barrier": {"bar": "missed, with an error in a change of substrate of 0.80 eV, against a bar of 0.40 and 1.71 for predicting no change", "least_change_taken_as_resolved": "0.8 eV"}}, "failed": {"a barrier's change between two metals on one substrate": "an error of 0.44 eV, against a bar of 0.40 and 0.38 for predicting no change", "work of separation": "an error in a change of 1.04 J/m², against a bar of 0.45 and 0.54 for predicting no change"}}, "known_limit": "Against measurements of liquid metals on crystals with a gap, this method's works of separation did worse than predicting no change. They are those of ideal, clean faces, and can be many times the measured ones, above all on diamond, SiC and nitrides.", "warnings": ["FeSi is taken to have no magnetic order, and so has no spin here, whether or not r²SCAN would give it a moment.", "Nothing tests how far the two crystals would react in time, or whether this interface could be grown. Other faces, endings or oxygen contents can give very different values."], "caution": "Some of these results are doubtful; see the notes after them.", "substrate": {"formula": "FeSi", "space_group": "P2_13", "lattice_lengths_A": [4.399, 4.399, 4.399], "face": "(110)", "cells_in_the_ending": 1, "outer_planes_before_relaxing": "Si, FeSi at 0.6 Å, Fe₂ at 1.3 Å, FeSi at 2.1 Å", "on_the_relaxed_bare_face": "each element's outermost atom lies at a depth of 0.0 Å for Si and 0.6 Å for Fe", "hse06_gap_eV": 1.46, "r2scan_rvv10_gap_without_spin_orbit_coupling_eV": 0.33, "spin_orbit_coupling_included": false, "bare_ionisation_energy_eV": 5.96, "bare_electron_affinity_eV": 4.5}, "film": {"formula": "YRh2", "space_group": "Fd-3m", "lattice_lengths_A": [7.482, 7.482, 7.482], "face": "(110)", "cells_in_the_ending": 1, "outer_planes_before_relaxing": "Rh₂, Y₂Rh₂ at 1.3 Å, Rh₂ at 2.6 Å", "on_the_relaxed_bare_face": "each element's outermost atom lies at a depth of 0.0 Å for Rh and 1.0 Å for Y", "note": "The lattice lengths are the unstrained crystal's, and the bare levels the strained film's.", "bare_work_function_eV": 4.18}, "fit": "2 cells of YRh₂(110) on 3 of FeSi(110), with [001] along [1-11], in 82.1 Å² and 252 atoms; the film is strained by +1.8% and +1.8% in the plane and −1.7% along its normal", "values": {"electron_barrier_eV": 0.78, "hole_barrier_eV": 0.68, "work_of_separation_J_per_m2": 4.0, "shortest_distance_across_A": 2.26, "interface_dipole_eV": -1.1}, "standard_errors": {}, "definitions": {"electron_barrier_eV": "The substrate's conduction edge less the Fermi level.", "hole_barrier_eV": "The Fermi level less the substrate's valence edge.", "work_of_separation_J_per_m2": "The energy to part the interface into two relaxed slabs, with the film still strained.", "shortest_distance_across_A": "The shortest distance between an atom of the substrate and one of the film.", "interface_dipole_eV": "How far joining raises the film's levels against the substrate's, from where a common vacuum level puts them."}, "search": ["the learned potential PET-MAD, with D3's dispersion, relaxed 32 placings of 3 pairs of endings, and has a work of separation of 4.27 J/m² for this one", "FeSi ends, before relaxing and in one cell of its face, in Si, FeSi at 0.6 Å, Fe₂ at 1.3 Å, FeSi at 2.1 Å", "YRh₂ ends, before relaxing and in one cell of its face, in Rh₂, Y₂Rh₂ at 1.3 Å, Rh₂ at 2.6 Å"], "other_endings": ["in the same DFT with YRh₂ ending in Rh, Y₂Rh₂ at 1.3 Å, Rh₂ at 2.6 Å (the cut goes through a plane of Rh₂, and leaves it partly filled, with Rh), which ranks 0.28 J/m² behind: electron barrier 0.78 eV, hole barrier 0.68 eV, dipole −1.29 eV and work of separation 3.71 J/m², with a bare work function of 3.99 eV for YRh₂ and Rh–Si nearest across (its joined cell's furthest atom, of Si, moved 1.76 Å; less sure, for states deep in a bare slab's gap and a rearranged joined cell)", "in the same DFT with YRh₂ ending in Y₂Rh₂, Rh₂ at 1.3 Å, Y₂Rh₂ at 2.6 Å, which ranks 0.35 J/m² behind: electron barrier 0.78 eV, hole barrier 0.67 eV, dipole −1.73 eV and work of separation 3.66 J/m², with a bare work function of 3.55 eV for YRh₂ and Rh–Si nearest across (its joined cell's furthest atom, of Y, moved 0.63 Å; less sure, for states deep in a bare slab's gap)"], "bonding": "shortest distance across 2.26 Å (Rh–Si, the film's atom first); contacts within 1.17 times their covalent radii and 0.7 Å of both atoms' shortest: Rh–Si 17.1 per nm² at 2.26–2.90 Å, Rh–Fe 19.5 per nm² at 2.39–3.06 Å, Y–Si 7.3 per nm² at 2.79–3.00 Å, Y–Fe 2.4 per nm² at 2.92–3.15 Å", "structure": {"cell_A": [[4.399, 6.221, 0.0], [-8.797, 6.221, 0.0], [0.0, 0.0, 50.4]], "symbols": "Si Fe Si Fe Fe Fe Si Si Si Fe Si Fe Fe Fe Si Si Si Fe Si Fe Fe Fe Si Si Si Fe Si Fe Fe Fe Si Si Si Fe Si Fe Fe Fe Si Si Si Fe Si Fe Fe Fe Si Si Si Fe Si Fe Fe Fe Si Si Si Fe Si Fe Fe Fe Si Si Si Fe Si Fe Fe Fe Si Si Si Fe Si Fe Fe Fe Si Si Si Fe Si Fe Fe Fe Si Si Si Fe Si Fe Fe Fe Si Si Si Fe Si Fe Fe Fe Si Si Si Fe Si Fe Fe Fe Si Si Si Fe Si Fe Fe Fe Si Si Si Fe Si Fe Fe Fe Si Si Si Fe Si Fe Fe Fe Si Si Si Fe Si Fe Fe Fe Si Si Si Fe Si Fe Fe Fe Si Si Si Fe Si Fe Fe Fe Si Si Si Fe Si Fe Fe Fe Si Si Si Fe Si Fe Fe Fe Si Si Si Fe Si Fe Fe Fe Si Si Si Fe Si Fe Fe Fe Si Si Y Y Rh Rh Rh Rh Y Y Rh Rh Rh Rh Y Y Rh Rh Rh Rh Y Y Rh Rh Rh Rh Y Y Rh Rh Rh Rh Y Y Rh Rh Rh Rh Y Y Rh Rh Rh Rh Y Y Rh Rh Rh Rh Y Y Rh Rh Rh Rh Y Y Rh Rh Rh Rh", "substrate_atoms": 192, "positions_from_the_learned_potential_A": [[-1.74, 6.09, 6.86], [-3.93, 11.78, 7.44], [-2.65, 9.9, 7.46], [-0.47, 9.41, 8.09], [-2.67, 7.75, 8.25], [-6.1, 5.34, 9.0], [-0.42, 7.24, 8.77], [-3.99, 10.91, 9.52], [-1.79, 9.3, 9.9], [-3.92, 8.62, 10.46], [-2.6, 6.81, 10.47], [-0.49, 6.23, 11.18], [-2.69, 10.88, 11.35], [-1.71, 8.47, 12.02], [-4.8, 4.09, 12.03], [-4.0, 7.78, 12.59], [-1.8, 6.22, 13.01], [-3.9, 11.74, 13.57], [-2.6, 9.9, 13.57], [-0.5, 9.33, 14.28], [-2.7, 7.78, 14.43], [-6.1, 5.37, 15.13], [-0.4, 7.21, 15.13], [-4.0, 10.89, 15.7], [-1.8, 9.33, 16.12], [-3.9, 8.63, 16.68], [-2.6, 6.79, 16.68], [-0.5, 6.22, 17.39], [-2.7, 10.89, 17.54], [-1.7, 8.48, 18.24], [-4.8, 4.1, 18.24], [-4.0, 7.78, 18.81], [-1.8, 6.22, 19.23], [-3.9, 11.74, 19.79], [-2.6, 9.9, 19.79], [-0.5, 9.33, 20.5], [-2.7, 7.78, 20.65], [-6.1, 5.37, 21.35], [-0.4, 7.21, 21.35], [-4.0, 10.89, 21.92], [-1.8, 9.33, 22.34], [-3.9, 8.63, 22.9], [-2.6, 6.79, 22.9], [-0.5, 6.22, 23.61], [-2.7, 10.89, 23.76], [-1.7, 8.48, 24.46], [-4.8, 4.1, 24.46], [-4.0, 7.78, 25.03], [-1.8, 6.22, 25.45], [-3.89, 11.74, 26.01], [-2.59, 9.9, 26.01], [-0.49, 9.32, 26.73], [-2.7, 7.77, 26.88], [-6.11, 5.38, 27.59], [-0.43, 7.2, 27.6], [-3.99, 10.9, 28.13], [-1.79, 9.31, 28.54], [-3.9, 8.67, 29.11], [-2.69, 6.74, 29.17], [-4.9, 6.3, 29.88], [-2.69, 10.83, 29.94], [-1.67, 8.42, 30.61], [-4.91, 4.28, 30.85], [-3.98, 8.06, 31.29], [-6.14, 6.09, 6.86], [0.47, 5.55, 7.44], [1.75, 3.68, 7.46], [-4.87, 9.41, 8.09], [-7.07, 7.75, 8.25], [2.7, 5.34, 9.0], [-4.82, 7.24, 8.77], [0.41, 4.69, 9.52], [-6.19, 9.3, 9.9], [0.48, 2.4, 10.46], [-7.0, 6.81, 10.47], [-4.89, 6.23, 11.18], [1.71, 4.66, 11.35], [-6.11, 8.47, 12.02], [-4.8, 10.31, 12.03], [0.4, 1.56, 12.59], [-6.2, 6.22, 13.01], [0.5, 5.52, 13.57], [1.8, 3.68, 13.57], [-4.9, 9.33, 14.28], [-7.09, 7.78, 14.43], [2.7, 5.37, 15.13], [-4.8, 7.21, 15.13], [0.4, 4.67, 15.7], [-6.2, 9.33, 16.12], [0.5, 2.41, 16.68], [-7.0, 6.79, 16.68], [-4.9, 6.22, 17.39], [1.7, 4.67, 17.54], [-6.1, 8.48, 18.24], [-4.8, 10.32, 18.24], [0.4, 1.56, 18.81], [-6.2, 6.22, 19.23], [0.5, 5.52, 19.79], [1.8, 3.68, 19.79], [-4.9, 9.33, 20.5], [-7.09, 7.78, 20.65], [2.7, 5.37, 21.35], [-4.8, 7.21, 21.35], [0.4, 4.67, 21.92], [-6.2, 9.33, 22.34], [0.5, 2.41, 22.9], [-7.0, 6.79, 22.9], [-4.9, 6.22, 23.61], [1.7, 4.67, 23.76], [-6.1, 8.48, 24.46], [-4.8, 10.32, 24.46], [0.4, 1.56, 25.03], [-6.2, 6.22, 25.45], [0.49, 5.52, 26.0], [1.8, 3.68, 26.0], [-4.89, 9.33, 26.71], [-7.08, 7.78, 26.87], [2.72, 5.36, 27.5], [-4.81, 7.2, 27.59], [0.35, 4.67, 28.1], [-6.18, 9.31, 28.55], [0.51, 2.45, 29.1], [-7.01, 6.79, 29.25], [3.92, 6.26, 29.75], [1.7, 4.7, 29.82], [-6.13, 8.58, 30.75], [-4.91, 10.48, 30.75], [0.39, 1.71, 31.24], [2.65, 6.09, 6.86], [-3.93, 5.55, 7.44], [-2.65, 3.68, 7.46], [-0.47, 3.19, 8.09], [1.73, 7.75, 8.25], [-1.7, 5.34, 9.0], [-0.42, 1.02, 8.77], [-3.99, 4.69, 9.52], [-1.79, 3.08, 9.9], [0.48, 8.62, 10.46], [1.8, 6.81, 10.47], [3.91, 6.23, 11.18], [-2.69, 4.66, 11.35], [-1.71, 2.25, 12.02], [-0.4, 4.09, 12.03], [0.4, 7.78, 12.59], [2.6, 6.22, 13.01], [-3.9, 5.52, 13.57], [-2.6, 3.68, 13.57], [-0.5, 3.11, 14.28], [1.7, 7.78, 14.43], [-1.7, 5.37, 15.13], [-0.4, 0.99, 15.13], [-4.0, 4.67, 15.7], [-1.8, 3.11, 16.12], [0.5, 8.63, 16.68], [1.8, 6.79, 16.68], [3.9, 6.22, 17.39], [-2.7, 4.67, 17.54], [-1.7, 2.26, 18.24], [-0.4, 4.1, 18.24], [0.4, 7.78, 18.81], [2.6, 6.22, 19.23], [-3.9, 5.52, 19.79], [-2.6, 3.68, 19.79], [-0.5, 3.11, 20.5], [1.7, 7.78, 20.65], [-1.7, 5.37, 21.35], [-0.4, 0.99, 21.35], [-4.0, 4.67, 21.92], [-1.8, 3.11, 22.34], [0.5, 8.63, 22.9], [1.8, 6.79, 22.9], [3.9, 6.22, 23.61], [-2.7, 4.67, 23.76], [-1.7, 2.26, 24.46], [-0.4, 4.1, 24.46], [0.4, 7.78, 25.03], [2.6, 6.22, 25.45], [-3.92, 5.52, 26.03], [-2.61, 3.69, 26.0], [-0.5, 3.1, 26.68], [1.69, 7.79, 26.85], [-1.75, 5.35, 27.56], [-0.36, 0.97, 27.56], [-4.03, 4.67, 28.18], [-1.8, 3.09, 28.48], [0.46, 8.61, 29.24], [1.82, 6.81, 28.92], [-0.6, 6.21, 29.81], [-2.73, 4.49, 29.98], [-1.71, 2.16, 30.52], [-0.52, 4.14, 30.76], [1.17, 6.63, 31.13], [2.88, 6.46, 43.54], [-0.56, 6.26, 43.53], [-3.24, 4.81, 43.43], [-1.04, 3.25, 43.43], [-3.28, 2.41, 42.49], [1.2, 4.09, 42.49], [-1.62, 4.77, 40.99], [-0.46, 1.74, 40.99], [1.16, 6.36, 41.11], [-1.04, 7.91, 41.1], [1.15, 4.03, 39.85], [-3.24, 2.48, 39.85], [2.79, 6.35, 38.49], [-0.48, 6.38, 38.49], [-3.25, 4.81, 38.49], [-1.04, 3.26, 38.49], [-3.24, 2.48, 37.19], [1.15, 4.04, 37.19], [-1.68, 4.8, 35.91], [-0.48, 1.76, 35.94], [1.14, 6.36, 35.92], [-1.08, 7.94, 35.84], [0.98, 4.03, 34.7], [-3.21, 2.39, 34.54], [2.97, 6.58, 33.28], [-0.52, 6.35, 33.39], [-3.42, 4.71, 33.52], [-1.02, 3.29, 32.98], [-3.61, 2.66, 31.91], [1.44, 4.31, 32.18], [-1.51, 9.57, 43.54], [-4.96, 9.37, 43.53], [1.16, 1.7, 43.43], [-5.44, 6.36, 43.43], [-7.68, 5.52, 42.49], [-3.2, 7.2, 42.49], [-6.01, 7.88, 40.99], [-4.86, 4.85, 40.99], [-3.24, 9.47, 41.11], [3.36, 4.8, 41.1], [-3.24, 7.14, 39.85], [-7.64, 5.59, 39.85], [-1.6, 9.46, 38.49], [-4.88, 9.49, 38.49], [1.15, 1.7, 38.49], [-5.44, 6.37, 38.49], [-7.64, 5.59, 37.19], [-3.24, 7.15, 37.19], [-6.0, 7.85, 35.98], [-4.91, 4.8, 35.89], [-3.26, 9.48, 35.9], [3.36, 4.9, 35.87], [-3.32, 7.18, 34.45], [-7.53, 5.65, 34.57], [-1.78, 9.53, 33.28], [-5.04, 9.56, 33.54], [-7.47, 8.01, 33.34], [-5.29, 6.41, 32.68], [-7.83, 5.71, 31.98], [-2.67, 6.28, 31.67]], "relaxed_positions_A": [[-1.74, 6.09, 6.86], [-3.93, 11.78, 7.44], [-2.65, 9.9, 7.46], [-0.47, 9.41, 8.09], [-2.67, 7.75, 8.25], [-6.1, 5.34, 9.0], [-0.42, 7.24, 8.77], [-3.99, 10.91, 9.52], [-1.79, 9.3, 9.9], [-3.92, 8.62, 10.46], [-2.6, 6.81, 10.47], [-0.49, 6.23, 11.18], [-2.69, 10.88, 11.35], [-1.71, 8.47, 12.02], [-4.8, 4.09, 12.03], [-4.0, 7.78, 12.59], [-1.8, 6.22, 13.01], [-3.9, 11.74, 13.57], [-2.6, 9.9, 13.57], [-0.5, 9.33, 14.28], [-2.7, 7.78, 14.43], [-6.1, 5.37, 15.13], [-0.4, 7.21, 15.13], [-4.0, 10.89, 15.7], [-1.8, 9.33, 16.12], [-3.9, 8.63, 16.68], [-2.6, 6.79, 16.68], [-0.5, 6.22, 17.39], [-2.7, 10.89, 17.54], [-1.7, 8.48, 18.24], [-4.8, 4.1, 18.24], [-4.0, 7.78, 18.81], [-1.8, 6.22, 19.23], [-3.9, 11.74, 19.79], [-2.6, 9.9, 19.79], [-0.5, 9.33, 20.5], [-2.7, 7.78, 20.65], [-6.1, 5.37, 21.35], [-0.4, 7.21, 21.35], [-4.0, 10.89, 21.92], [-1.8, 9.33, 22.34], [-3.9, 8.63, 22.9], [-2.6, 6.79, 22.9], [-0.5, 6.22, 23.61], [-2.7, 10.89, 23.76], [-1.7, 8.48, 24.46], [-4.8, 4.1, 24.46], [-4.0, 7.78, 25.03], [-1.8, 6.22, 25.45], [-3.89, 11.74, 26.01], [-2.6, 9.9, 26.02], [-0.49, 9.32, 26.73], [-2.7, 7.77, 26.87], [-6.11, 5.37, 27.59], [-0.43, 7.2, 27.6], [-3.99, 10.9, 28.15], [-1.8, 9.31, 28.54], [-3.91, 8.66, 29.11], [-2.7, 6.74, 29.17], [-4.92, 6.27, 29.89], [-2.71, 10.82, 29.95], [-1.68, 8.39, 30.61], [-4.9, 4.2, 30.75], [-3.99, 8.0, 31.27], [-6.14, 6.09, 6.86], [0.47, 5.55, 7.44], [1.75, 3.68, 7.46], [-4.87, 9.41, 8.09], [-7.07, 7.75, 8.25], [2.7, 5.34, 9.0], [-4.82, 7.24, 8.77], [0.41, 4.69, 9.52], [-6.19, 9.3, 9.9], [0.48, 2.4, 10.46], [-7.0, 6.81, 10.47], [-4.89, 6.23, 11.18], [1.71, 4.66, 11.35], [-6.11, 8.47, 12.02], [-4.8, 10.31, 12.03], [0.4, 1.56, 12.59], [-6.2, 6.22, 13.01], [0.5, 5.52, 13.57], [1.8, 3.68, 13.57], [-4.9, 9.33, 14.28], [-7.09, 7.78, 14.43], [2.7, 5.37, 15.13], [-4.8, 7.21, 15.13], [0.4, 4.67, 15.7], [-6.2, 9.33, 16.12], [0.5, 2.41, 16.68], [-7.0, 6.79, 16.68], [-4.9, 6.22, 17.39], [1.7, 4.67, 17.54], [-6.1, 8.48, 18.24], [-4.8, 10.32, 18.24], [0.4, 1.56, 18.81], [-6.2, 6.22, 19.23], [0.5, 5.52, 19.79], [1.8, 3.68, 19.79], [-4.9, 9.33, 20.5], [-7.09, 7.78, 20.65], [2.7, 5.37, 21.35], [-4.8, 7.21, 21.35], [0.4, 4.67, 21.92], [-6.2, 9.33, 22.34], [0.5, 2.41, 22.9], [-7.0, 6.79, 22.9], [-4.9, 6.22, 23.61], [1.7, 4.67, 23.76], [-6.1, 8.48, 24.46], [-4.8, 10.32, 24.46], [0.4, 1.56, 25.03], [-6.2, 6.22, 25.45], [0.49, 5.52, 26.01], [1.8, 3.68, 26.01], [-4.89, 9.33, 26.71], [-7.08, 7.78, 26.87], [2.71, 5.36, 27.5], [-4.81, 7.2, 27.6], [0.37, 4.67, 28.12], [-6.17, 9.33, 28.55], [0.51, 2.45, 29.11], [-7.02, 6.78, 29.24], [3.91, 6.26, 29.78], [1.69, 4.69, 29.87], [-6.13, 8.59, 30.74], [-4.88, 10.47, 30.75], [0.4, 1.71, 31.25], [2.65, 6.09, 6.86], [-3.93, 5.55, 7.44], [-2.65, 3.68, 7.46], [-0.47, 3.19, 8.09], [1.73, 7.75, 8.25], [-1.7, 5.34, 9.0], [-0.42, 1.02, 8.77], [-3.99, 4.69, 9.52], [-1.79, 3.08, 9.9], [0.48, 8.62, 10.46], [1.8, 6.81, 10.47], [3.91, 6.23, 11.18], [-2.69, 4.66, 11.35], [-1.71, 2.25, 12.02], [-0.4, 4.09, 12.03], [0.4, 7.78, 12.59], [2.6, 6.22, 13.01], [-3.9, 5.52, 13.57], [-2.6, 3.68, 13.57], [-0.5, 3.11, 14.28], [1.7, 7.78, 14.43], [-1.7, 5.37, 15.13], [-0.4, 0.99, 15.13], [-4.0, 4.67, 15.7], [-1.8, 3.11, 16.12], [0.5, 8.63, 16.68], [1.8, 6.79, 16.68], [3.9, 6.22, 17.39], [-2.7, 4.67, 17.54], [-1.7, 2.26, 18.24], [-0.4, 4.1, 18.24], [0.4, 7.78, 18.81], [2.6, 6.22, 19.23], [-3.9, 5.52, 19.79], [-2.6, 3.68, 19.79], [-0.5, 3.11, 20.5], [1.7, 7.78, 20.65], [-1.7, 5.37, 21.35], [-0.4, 0.99, 21.35], [-4.0, 4.67, 21.92], [-1.8, 3.11, 22.34], [0.5, 8.63, 22.9], [1.8, 6.79, 22.9], [3.9, 6.22, 23.61], [-2.7, 4.67, 23.76], [-1.7, 2.26, 24.46], [-0.4, 4.1, 24.46], [0.4, 7.78, 25.03], [2.6, 6.22, 25.45], [-3.91, 5.52, 26.02], [-2.61, 3.68, 26.01], [-0.5, 3.1, 26.7], [1.69, 7.78, 26.86], [-1.74, 5.36, 27.56], [-0.35, 0.97, 27.58], [-4.03, 4.67, 28.17], [-1.77, 3.1, 28.52], [0.48, 8.6, 29.22], [1.82, 6.78, 28.95], [-0.58, 6.22, 29.79], [-2.73, 4.54, 29.96], [-1.7, 2.18, 30.57], [-0.54, 4.16, 30.78], [1.15, 6.64, 31.15], [2.91, 6.47, 43.59], [-0.53, 6.27, 43.58], [-3.21, 4.81, 43.48], [-1.02, 3.25, 43.48], [-3.26, 2.42, 42.54], [1.23, 4.1, 42.54], [-1.59, 4.78, 41.04], [-0.44, 1.74, 41.04], [1.19, 6.37, 41.16], [-1.02, 7.92, 41.15], [1.18, 4.04, 39.9], [-3.22, 2.48, 39.9], [2.82, 6.36, 38.54], [-0.46, 6.39, 38.54], [-3.22, 4.82, 38.54], [-1.02, 3.26, 38.54], [-3.22, 2.49, 37.24], [1.18, 4.04, 37.24], [-1.67, 4.79, 35.93], [-0.45, 1.75, 35.93], [1.19, 6.37, 35.98], [-1.04, 7.93, 35.92], [1.01, 4.07, 34.76], [-3.17, 2.36, 34.61], [3.01, 6.54, 33.22], [-0.48, 6.35, 33.4], [-3.41, 4.71, 33.59], [-1.04, 3.27, 33.05], [-3.61, 2.65, 31.97], [1.43, 4.25, 32.21], [-1.49, 9.58, 43.59], [-4.93, 9.38, 43.58], [1.19, 1.7, 43.48], [-5.41, 6.36, 43.48], [-7.66, 5.53, 42.54], [-3.17, 7.21, 42.54], [-5.99, 7.89, 41.04], [-4.84, 4.85, 41.04], [-3.21, 9.48, 41.16], [3.38, 4.81, 41.15], [-3.22, 7.15, 39.9], [-7.61, 5.59, 39.9], [-1.58, 9.47, 38.54], [-4.86, 9.5, 38.54], [1.18, 1.71, 38.54], [-5.42, 6.37, 38.54], [-7.62, 5.6, 37.24], [-3.22, 7.15, 37.24], [-5.97, 7.84, 35.99], [-4.89, 4.77, 35.92], [-3.24, 9.49, 35.96], [3.38, 4.87, 35.94], [-3.25, 7.2, 34.54], [-7.53, 5.64, 34.65], [-1.75, 9.54, 33.29], [-5.01, 9.55, 33.53], [-7.46, 8.03, 33.39], [-5.26, 6.48, 32.79], [-7.76, 5.7, 32.03], [-2.66, 6.24, 31.71]], "largest_force_eV_per_A": 0.034}, "notes_on_the_results": {"warnings": ["Alone, the slab of FeSi has states deep in its gap, as a face that isn't fully reconstructed does. Its bare levels, the dipole and the work may therefore be far from a real surface's, and so may the line-up where the crystals hardly bond.", "The joined cell has rearranged, moving an atom of Si in FeSi by 1.4 Å, and another search could end elsewhere."]}, "run_times": ["structure search with the learned potential PET-MAD and D3 (252 atoms): 603 s on 16 vCPUs (AMD EPYC).", "r²SCAN+rVV10 potentials and edges of a bulk crystal in our DFT code (8 atoms): 6 s on 16 vCPUs (AMD EPYC).", "HSE06 band edges of a bulk crystal in our DFT code (8 atoms): 10 s on 16 vCPUs (AMD EPYC).", "r²SCAN+rVV10 relaxation of a slab in our DFT code, 7 runs (60 to 252 atoms): 71 to 952 s each on 16 vCPUs (Intel Xeon).", "r²SCAN+rVV10 single point of a slab in our DFT code, 3 runs (252 atoms): 349 to 542 s each on 60 vCPUs (Intel Xeon).", "r²SCAN+rVV10 single point of a slab in our DFT code, 4 runs (60 to 192 atoms): 63 to 216 s each on 16 vCPUs (AMD EPYC, Intel Xeon)."]}